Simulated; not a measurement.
{"property": "local vibrational modes of a defect", "host": "diamond", "formula": "C", "defect": "N on a site of C paired with N on a site of C", "symbol": "N_C–N_C", "charge": "+1", "space_group_of_the_host": "Fd-3m", "series": ["Local modes of N on a site of C paired with another defect, in diamond", "Local modes of N_C–N_C in diamond, by charge", "Local modes of N_C–N_C(+1) across hosts"], "method": "Every value is calculated by DFT, and not measured, in the plane-wave PAW program VASP 6.6.1, and is in the meta-GGA r²SCAN unless it's under another method's name. The cell has 96 sites, on the lattice of r²SCAN in our DFT code, with one mean-value k-point, a cutoff of 500 eV and the PAW files C_GW_new and N_GW_new. Its charge has a uniform background, and its forces no correction for that. Each run began with a rough one in PBEsol, from neutral atoms, whose mismatch in charge can set off a BRMIX warning there. The form and spin that it starts from were the lowest at this charge in HSE06, in a search of many sites, shapes and spins in our DFT code, on an earlier build, in which this charge is stable for some Fermi levels. That leaves out states whose carrier spreads into the host's bands. Such a search misses a lower form in about 4% of cases. r²SCAN relaxed that start, and moved each light atom (N#2 and N#1) by ±0.02 Å along three axes. The other force constants began as the perfect supercell's in r²SCAN, with guessed springs for new bonds. Those that a local mode needs were then calculated, by further moves along it, until at least 95% of it lay along calculated moves. That analysis is by our own code. To compare methods, the screened hybrid HSE06 and the GGAs PBEsol and RPBE were each set to relax the defect in that cell, and to move one light atom there along its stiffest axis. All keep that one lattice. Each method's own would change its values. There is no dispersion term, spin–orbit coupling, temperature or zero-point expansion of the lattice.", "lab_check": "For modes of heavier atoms, r²SCAN passed a check against 45 measured lines in semiconductors, with none in an oxide. It found no mode for one. Its harmonic values of the rest were 2.0% off on average and 9% at worst, and its changes between defects in one host were 8% off, with the right sign in 269 of the 270 that were over 3%. HSE06 was about 2% off, and PBEsol and RPBE 3 to 4% too low. Over both H and heavier atoms, 45 isotope shifts were 4.6% off. Most of the measured lines were read in abstracts, reviews and tables, and no mode in a gap of the host's bands was among them.", "known_error": "In 95 defects in oxides, nitrides and other crystals with wide gaps, a cell of about twice this size changed local modes by 0.5% on average and 2.6% at most, but for one that relaxed otherwise. A 2×2×2 k-mesh changed those of about 120 defects by 0.2% on average and 3% at most. Harder PAW files at 950 eV changed 115 defects' modes by 0.5% on average and 7% at most. Moving every atom changed three defects' by at most 0.2%. A mode near a band's edge can count as local in one cell and not in another, and one can be missed if it's weakly localised, above all in a gap, or if it lies mostly on a displaced neighbour. Under 1,000 cm⁻¹ HSE06's values, which come from its forces, are now and then rough. ", "definitions": "A local mode here lies outside the perfect crystal's phonon bands (over 1% above their top, or in a gap and 2.5% clear of them), and has at least 30% of its kinetic energy on the light atoms and their neighbours. The defect's other atoms may have modes of their own, which are given apart, and only where they were calculated and lie over 2% above the bands. The point group is that of the atoms within about 3 Å of the defect, to 0.05 Å. Modes that it makes degenerate are given as one, at their mean, since the cell's shape and its k-points can split them, and can lower the point group too. Wavenumbers are harmonic unless they're called anharmonic, and are for each element's commonest isotope. Whether a mode shows in infrared absorption or Raman scattering isn't calculated. A light atom's force constants and own wavenumbers are with every other atom held, along its three principal axes, and aren't lines of a spectrum. Its quartiles are those of the wavenumbers among which its kinetic energy along that axis is shared once all atoms move. Inside the host's bands these are rough, since they rest mostly on the perfect crystal's force constants, and are no sharp lines. A small v is a vacancy.", "structure_in_r²SCAN": {"shape": "One N lies on a 4-fold site of C, with 3 C at 1.48 Å. One N lies on a 4-fold site of C, with 3 C at 1.48 Å. Those two atoms are 2.01 Å apart.", "point_group": "D3d", "atoms_Å": {"N#1": "0.000 0.000 0.000", "N#2": "1.164 -1.162 1.155", "C#3": "-0.776 0.779 0.989", "C#4": "1.940 -1.940 0.167", "C#5": "-0.774 -0.990 -0.780", "C#6": "1.938 -0.172 1.935", "C#7": "0.994 0.777 -0.779", "C#8": "0.170 -1.938 1.934"}, "largest_force_left_eV/Å": 0.005}, "electrons_in_r²SCAN": {"net_spin_μB": 1, "moments_in_the_atoms'_spheres_μB": {"N#1": 0.39, "N#2": 0.39}, "least_gap_within_one_spin_at_the_k_point_eV": 2.16, "energies_of_other_net_spins_above_it_unrelaxed_eV": {"3 μB": 5.0}}, "top_of_the_host's_phonon_bands_in_r²SCAN": "1349 cm⁻¹, from the force constants of a perfect cell of 216 sites.", "local_modes": "In r²SCAN none was found about N#2 and N#1, whose motion is shared among the host's own modes, or only weakly localised.", "light_atoms_in_r²SCAN": [{"atom": "N#2", "neighbours_Å": {"C#4": 1.478, "C#6": 1.479, "C#8": 1.483}, "principal_axes": [{"axis": "0.08 -0.66 -0.74", "force_constant_eV/Å²": 44.5, "own_wavenumber_cm⁻¹": 930, "quartiles_cm⁻¹": [640, 910, 1120]}, {"axis": "0.83 0.46 -0.31", "force_constant_eV/Å²": 44.1, "own_wavenumber_cm⁻¹": 926, "quartiles_cm⁻¹": [680, 930, 1110]}, {"axis": "0.55 -0.59 0.59", "force_constant_eV/Å²": 30.4, "own_wavenumber_cm⁻¹": 769, "quartiles_cm⁻¹": [590, 730, 900]}]}, {"atom": "N#1", "neighbours_Å": {"C#3": 1.478, "C#5": 1.479, "C#7": 1.483}, "principal_axes": [{"axis": "0.00 0.70 0.71", "force_constant_eV/Å²": 44.5, "own_wavenumber_cm⁻¹": 929, "quartiles_cm⁻¹": [640, 910, 1120]}, {"axis": "0.84 0.39 -0.38", "force_constant_eV/Å²": 44.1, "own_wavenumber_cm⁻¹": 926, "quartiles_cm⁻¹": [680, 930, 1110]}, {"axis": "-0.55 0.59 -0.59", "force_constant_eV/Å²": 30.5, "own_wavenumber_cm⁻¹": 769, "quartiles_cm⁻¹": [590, 730, 900]}]}], "own_wavenumber_of_N#2_along_its_stiffest_axis": {"by_method_cm⁻¹": {"r²SCAN": 930, "HSE06": 951, "PBEsol": 926, "RPBE": 925}, "methods'_range_as_%_of_their_mean": 2.8}, "bonds_by_method_Å": {"mean from N#2 to C#4, C#6 and C#8": {"r²SCAN": 1.48, "HSE06": 1.478, "PBEsol": 1.476, "RPBE": 1.479}, "mean from N#1 to C#3, C#5 and C#7": {"r²SCAN": 1.48, "HSE06": 1.478, "PBEsol": 1.476, "RPBE": 1.479}}, "host_crystal": {"primitive_cell_Å": ["0.0000 1.7799 -1.7799", "-1.7799 -1.7799 0.0000", "0.0000 1.7799 1.7799"], "supercell_matrices": {"96 sites": [[2, 4, 4], [0, 4, 1], [-2, 0, 3]]}}, "run_times": ["r²SCAN relaxation, force constants and local modes, in VASP, in the small cell (96 atoms): 1,301 s on 16 vCPUs (AMD EPYC).", "HSE06 relaxation and displacements, in VASP, in the small cell (96 atoms): 799 s on 32 vCPUs (Intel Xeon).", "PBEsol relaxation and displacements, in VASP, in the small cell (96 atoms): 444 s on 16 vCPUs (AMD EPYC).", "RPBE relaxation and displacements, in VASP, in the small cell (96 atoms): 260 s on 16 vCPUs (Intel Xeon).", "r²SCAN single point at another spin, in VASP, in the small cell (96 atoms): 143 s on 16 vCPUs (AMD EPYC)."]}